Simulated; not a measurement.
{"series": "Covers on the 1.22 nm (100) film of PtAl (B20) with both faces ending in Al and Pt that, as cut, lies 0.92 Å above the next layer, of Al and Pt", "what_changes": "the element on its upper face, at 4.2 atoms per nm²", "about": "These values are gathered from the members' own records, and the series may have further members that aren't given here. A pair of members is compared in the methods that have both. The methods disagree on it if two put it in opposite orders, each by more than any stated margin, and it's otherwise too close to tell if one is within that margin. Signs are counted likewise. A percentage is null where the mean size is within the margin. Agreement between methods doesn't show that they're right.", "quantities": [{"quantity": "the change in the ballistic conductance along [010], in % of the bare film's", "methods_and_checks": ["Plane-wave DFT in VASP, for perfect, free-standing cuts through the crystal, relaxed in r²SCAN, and scaled to each other method's lattice. The cover has one atom in each repeat of the bare film, or 4.2 per nm². It's perfectly ordered, so it changes the bands but scatters nothing. Its atoms lie 4.9 Å apart, in rows that are 4.9 Å apart and run at 0° to [010] and 90° to [001]. PBEsol+SOC has spin–orbit coupling. Sizes are nominal. The ballistic conductance counts the open channels at 300 K, and isn't a resistivity. It hasn't been checked against measurements."], "members": [{"member": "Cl", "r²SCAN": -16.0, "PBEsol": -18.0, "RPBE": -20.0, "PBEsol+SOC": -15.0}, {"member": "F", "r²SCAN": -16.0, "PBEsol": -18.0, "RPBE": -19.0, "PBEsol+SOC": -13.0}, {"member": "H", "r²SCAN": -15.0, "PBEsol": -16.0, "RPBE": -17.0, "PBEsol+SOC": -13.0}, {"member": "N", "note": "In r²SCAN the cover is unstable to its molecules at this coverage.", "r²SCAN": -26.0, "PBEsol": -26.0, "RPBE": -27.0, "PBEsol+SOC": -21.0}, {"member": "O", "r²SCAN": -24.0, "PBEsol": -24.0, "RPBE": -23.0, "PBEsol+SOC": -21.0}], "agreement": {"margin": 3.0, "all methods": {"on_each_member's_sign": {"agree": 5, "disagree": 0}, "on_each_pair's_order": {"agree": 5, "disagree": 0, "too_close_to_tell": 5}}, "PBEsol against r²SCAN": {"on_each_member's_sign": {"agree": 5, "disagree": 0}, "on_each_pair's_order": {"agree": 6, "disagree": 0, "too_close_to_tell": 4}, "mean_difference": -1.0, "mean_absolute_difference_as_percent_of_the_mean_size": 5.2, "mean_absolute_difference_in_changes_between_members_as_percent_of_their_mean_size": 20.0}, "RPBE against r²SCAN": {"on_each_member's_sign": {"agree": 5, "disagree": 0}, "on_each_pair's_order": {"agree": 5, "disagree": 0, "too_close_to_tell": 5}, "mean_difference": -1.8, "mean_absolute_difference_as_percent_of_the_mean_size": 11.3, "mean_absolute_difference_in_changes_between_members_as_percent_of_their_mean_size": 40.0}, "PBEsol+SOC against r²SCAN": {"on_each_member's_sign": {"agree": 5, "disagree": 0}, "on_each_pair's_order": {"agree": 6, "disagree": 0, "too_close_to_tell": 4}, "mean_difference": 2.8, "mean_absolute_difference_as_percent_of_the_mean_size": 14.4, "mean_absolute_difference_in_changes_between_members_as_percent_of_their_mean_size": 30.0}}}, {"quantity": "the change in the ballistic conductance along [001], in % of the bare film's", "methods_and_checks": ["Plane-wave DFT in VASP, for perfect, free-standing cuts through the crystal, relaxed in r²SCAN, and scaled to each other method's lattice. The cover has one atom in each repeat of the bare film, or 4.2 per nm². It's perfectly ordered, so it changes the bands but scatters nothing. Its atoms lie 4.9 Å apart, in rows that are 4.9 Å apart and run at 0° to [010] and 90° to [001]. PBEsol+SOC has spin–orbit coupling. Sizes are nominal. The ballistic conductance counts the open channels at 300 K, and isn't a resistivity. It hasn't been checked against measurements."], "members": [{"member": "Cl", "r²SCAN": -17.0, "PBEsol": -19.0, "RPBE": -20.0, "PBEsol+SOC": -18.0}, {"member": "F", "r²SCAN": -14.0, "PBEsol": -15.0, "RPBE": -16.0, "PBEsol+SOC": -12.0}, {"member": "H", "r²SCAN": -2.0, "PBEsol": -2.0, "RPBE": -2.0, "PBEsol+SOC": 2.0}, {"member": "N", "note": "In r²SCAN the cover is unstable to its molecules at this coverage.", "r²SCAN": -30.0, "PBEsol": -31.0, "RPBE": -32.0, "PBEsol+SOC": -26.0}, {"member": "O", "r²SCAN": -28.0, "PBEsol": -27.0, "RPBE": -26.0, "PBEsol+SOC": -23.0}], "agreement": {"margin": 3.0, "all methods": {"on_each_member's_sign": {"agree": 4, "disagree": 0, "too_close_to_tell": 1}, "on_each_pair's_order": {"agree": 8, "disagree": 0, "too_close_to_tell": 2}}, "PBEsol against r²SCAN": {"on_each_member's_sign": {"agree": 4, "disagree": 0, "too_close_to_tell": 1}, "on_each_pair's_order": {"agree": 8, "disagree": 0, "too_close_to_tell": 2}, "mean_difference": -0.6, "mean_absolute_difference_as_percent_of_the_mean_size": 5.5, "mean_absolute_difference_in_changes_between_members_as_percent_of_their_mean_size": 10.0}, "RPBE against r²SCAN": {"on_each_member's_sign": {"agree": 4, "disagree": 0, "too_close_to_tell": 1}, "on_each_pair's_order": {"agree": 8, "disagree": 0, "too_close_to_tell": 2}, "mean_difference": -1.0, "mean_absolute_difference_as_percent_of_the_mean_size": 9.9, "mean_absolute_difference_in_changes_between_members_as_percent_of_their_mean_size": 17.1}, "PBEsol+SOC against r²SCAN": {"on_each_member's_sign": {"agree": 4, "disagree": 0, "too_close_to_tell": 1}, "on_each_pair's_order": {"agree": 8, "disagree": 0, "too_close_to_tell": 2}, "mean_difference": 2.8, "mean_absolute_difference_as_percent_of_the_mean_size": 17.6, "mean_absolute_difference_in_changes_between_members_as_percent_of_their_mean_size": 20.0}}}]}